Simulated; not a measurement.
{"series": "Ga in conducting borides, oxides and phosphides, between the sites", "what_changes": "the host", "about": "These values are gathered from the members' own records, and the series may have further members that aren't given here. A pair of members is compared in the methods that have both. The methods disagree on it if two put it in opposite orders, each by more than any stated margin, and it's otherwise too close to tell if one is within that margin. Signs are counted likewise. A percentage is null where the mean size is within the margin. Agreement between methods doesn't show that they're right.", "quantities": [{"quantity": "the solution energy from the guest's element, in eV", "methods_and_checks": [{"for": ["TiB₂", "ZrB₂", "NbB₂", "MoP", "HfB₂", "TaB₂", "IrO₂"], "about": "Calculated in the DFT code at 0 K, at r²SCAN's structures, which began from a learned potential's search. The other methods are single points. These solution energies haven't been checked against measurements."}, {"for": ["RuO₂"], "about": "The other methods are single points. These solution energies haven't been checked against measurements."}], "members": [{"member": "TiB₂", "note": "In its lowest form the guest has taken a host atom's site, and pushed that atom out. Its own record lists a doubt.", "r²SCAN": 9.32, "PBEsol": 9.1, "RPBE": 9.13, "optB86b-vdW": 9.11}, {"member": "ZrB₂", "note": "In its lowest form the guest has taken a host atom's site, and pushed that atom out. Its own record lists a doubt.", "r²SCAN": 7.86, "PBEsol": 7.94, "RPBE": 7.82, "optB86b-vdW": 7.82}, {"member": "NbB₂", "note": "In its lowest form the guest has taken a host atom's site, and pushed that atom out. Its own record lists a doubt.", "r²SCAN": 8.21, "PBEsol": 8.35, "RPBE": 8.17, "optB86b-vdW": 8.16}, {"member": "MoP", "r²SCAN": 5.43, "PBEsol": 5.49, "RPBE": 5.5, "optB86b-vdW": 5.49}, {"member": "RuO₂"}, {"member": "HfB₂", "note": "In its lowest form the guest has taken a host atom's site, and pushed that atom out. Its own record lists a doubt.", "r²SCAN": 9.16, "PBEsol": 9.1, "RPBE": 8.89, "optB86b-vdW": 8.95}, {"member": "TaB₂", "note": "In its lowest form the guest has taken a host atom's site, and pushed that atom out. Its own record lists a doubt.", "r²SCAN": 8.48, "PBEsol": 8.61, "RPBE": 8.29, "optB86b-vdW": 8.37}, {"member": "IrO₂", "r²SCAN": 1.84, "PBEsol": 2.45, "RPBE": 2.25, "optB86b-vdW": 2.31}]}, {"quantity": "the migration barrier as an interstitial, along the easiest direction, in eV", "methods_and_checks": [{"for": ["TiB₂", "ZrB₂", "NbB₂", "MoP", "HfB₂", "TaB₂", "IrO₂"], "about": "Calculated in the DFT code at 0 K, at r²SCAN's structures, which began from a learned potential's search. The other methods are single points. Interstitials' barriers in compounds haven't been checked against measurements."}, {"for": ["RuO₂"], "about": "The other methods are single points. Interstitials' barriers in compounds haven't been checked against measurements."}], "members": [{"member": "TiB₂", "note": "In its lowest form the guest has taken a host atom's site, and pushed that atom out. Its own record lists a doubt.", "r²SCAN": 3.02, "PBEsol": 2.89, "RPBE": 2.85, "optB86b-vdW": 2.81}, {"member": "ZrB₂", "note": "In its lowest form the guest has taken a host atom's site, and pushed that atom out. Its own record lists a doubt.", "r²SCAN": 4.72, "PBEsol": 4.37, "RPBE": 4.57, "optB86b-vdW": 4.5}, {"member": "NbB₂", "note": "In its lowest form the guest has taken a host atom's site, and pushed that atom out. Its own record lists a doubt.", "r²SCAN": 3.93, "PBEsol": 3.73, "RPBE": 3.75, "optB86b-vdW": 3.71}, {"member": "MoP", "r²SCAN": 0.93, "PBEsol": 0.81, "RPBE": 0.76, "optB86b-vdW": 0.85}, {"member": "RuO₂"}, {"member": "HfB₂", "note": "In its lowest form the guest has taken a host atom's site, and pushed that atom out. Its own record lists a doubt.", "r²SCAN": 4.64, "PBEsol": 4.34, "RPBE": 4.58, "optB86b-vdW": 4.44}, {"member": "TaB₂", "note": "In its lowest form the guest has taken a host atom's site, and pushed that atom out. Its own record lists a doubt.", "r²SCAN": 2.93, "PBEsol": 2.79, "RPBE": 2.74, "optB86b-vdW": 2.8}, {"member": "IrO₂", "r²SCAN": 0.3, "PBEsol": 0.28, "RPBE": 0.29, "optB86b-vdW": 0.27}]}]}